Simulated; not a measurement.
{"subject": "Diffusion of the O interstitial, at charge -2, along the (101) twin boundary of HfO2 (monoclinic)", "series": ["Interstitials diffusing along the (101) twin boundary of HfO2 (monoclinic), in which the moving element or its charge changes", "Diffusion of the O interstitial, at charge -2, along grain boundaries of HfO2 (monoclinic), in which the boundary changes"], "method": "Plane-wave PAW r²SCAN, at a cutoff of 540 eV, with no spin–orbit coupling, zero-point energy, tunnelling or entropy. The periodic cell has 240 sites and one defect, 9.5 Å from its images. Its size is fixed, as are the atoms at its second boundary, 16.9 Å away. The perfect crystal's cell has 240 sites, and meshes that are about as dense. A learned potential proposed the defect's forms and the hops between them, some of several atoms at once, within about 4.5 Å of the boundary. An optimiser of ours then relaxed on r²SCAN's forces the forms that might be lowest, and the forms and saddles of the lowest routes, aiming at 0.03 eV/Å, on 2 k-points and with a Gaussian smearing of 0.01 eV. Those runs had no spin. Hops in which atoms pass from site to site in a ring round the cell were left out. Each relaxed hop was traced from end to end, in steps that move no atom by more than about 0.7 Å, so a short one may have no points but its ends and its top. No frequencies were calculated. Each energy is a single point on 2 k-points, with a search for lower electronic states, extrapolated from a smearing of 0.01 eV. In the hybrids that search is the program's lighter one. The other methods are such single points on r²SCAN's deciding structures, on 2 k-points, scaled to their own volume of HfO2: HSE06 (510 eV, lengths × 1), DD-PBE0 (510 eV, lengths × 1.001) and PBEsol (510 eV, lengths × 0.9974). Lengths, charges and moments are r²SCAN's. DD-PBE0 is a dielectric-dependent hybrid, whose share of exact exchange, 0.22, is one over r²SCAN's electronic permittivity of the host. The cell's charge is fixed, on a uniform background, with no correction for its images. Levels are means over the k-points, counted from the perfect crystal's valence edge. One with little share near the defect is the host's. The cell's charge bends the bands, and so shifts them by tenths of an eV or more. A route is a chain of hops that carries the defect on without end, at least partly along the named direction, and its migration barrier is its highest point over that defect's lowest form. Of the host's atoms only O was sent from site to site, so forms and routes with antisites weren't sought, though any that turned up count. They could raise or lower the barrier. The clean boundary has the crystal's composition, and a strongly bound defect may mean that a real one doesn't. Each migration barrier counts from the lowest state in its own cell, so where the boundary binds the mover it can have a higher one than the crystal and still carry more.", "known_errors": "In random cases with a gap, a second search, twice as hard and on another potential, changed the easiest direction's value by 0.14 eV on average (10% of the mean value), and by over 0.1 eV in 2 of 12, and the other direction's by 0.05 eV on average (3% of the mean value), and by over 0.1 eV in 1 of 10. In tests, mostly of metals' grain boundaries, a new search in a cell of about twice the area changed the easiest direction's value by 0.15 eV on average (8% of the mean value), and by over 0.1 eV in 7 of 12, and the other direction's by 0.13 eV on average (6% of the mean value), and by over 0.1 eV in 3 of 11. One ordered boundary or interface at 0 K isn't a real one, which is more disordered and has many routes.", "lab_check": "This sort missed its lab check, of migration barriers in oxides. The mean error of r²SCAN was 2.69 eV for 6 measured activation energies, none in HfO₂ (75% of their size, with all of ours too low). Differences between movers in one oxide were off by 2.33 eV, or 166% of their measured size. A measured one can include the cost of forming the defect, which a migration barrier doesn't.", "clean_boundary": {"method": "r²SCAN", "crystal": "monoclinic", "disorientation_deg": 180.0, "energy_J_m2": 0.624, "excess_volume_A": 0.1, "roomiest_hole_radius_A": 2.08, "roomiest_hole_radius_in_the_bulk_A": 2.03, "repeat_in_coincidence_cells": 1, "found_by": "A search of 1,187 trials on interatomic potentials, ranked by the learned PET-MAD, varied the grains' slide, the boundary's number of atoms and its repeat, at the crystal's composition. r²SCAN relaxed the lowest candidates, and this is the lowest of those that ended soundly, or the simplest that ties with it."}, "gap_of_the_perfect_crystal_eV": {"r²SCAN": 4.59, "HSE06": 5.68, "DD-PBE0": 6.15, "PBEsol": 4.0}, "in_the_perfect_crystal": [{"defect": "the O interstitial", "searched": {"PET-MAD": {"starts": 114, "forms": 6, "paths": 131}, "r²SCAN": {"forms": 1, "paths": 1, "further_tops_looked_at": 2}}, "forms": [{"form": "A", "O_atom_farthest_off_a_site": {"neighbours_A": {"Hf": [2.06, 2.11, 2.18], "O": [2.35, 2.4, 2.53, 2.58, 2.6]}, "next_atom_beyond_those_A": 2.7, "Voronoi_volume_A3": 11.4, "from_the_nearest_O_site_A": 1.44, "Bader_charge_e": -1.31}, "host_atoms_well_off_their_sites": 2, "levels": {"r²SCAN": {"highest_filled": {"eV": 0.46, "share_near_the_defect": 0.81}, "lowest_empty": {"eV": 4.62, "share_near_the_defect": 0.01}}, "HSE06": {"highest_filled": {"eV": 0.46, "share_near_the_defect": 0.82}, "lowest_empty": {"eV": 5.72, "share_near_the_defect": 0.01}}}, "over_the_lowest_form_eV": {"r²SCAN": 0.0}}], "main_hops": [{"hop": 1, "between_forms": ["A", "A"], "atoms_that_move_A": [["O", 1.08], ["O", 1.01]], "O_at_the_top": {"neighbours_A": {"Hf": [2.1, 2.13, 2.15], "O": [2.34, 2.42, 2.61]}, "next_atom_beyond_those_A": 2.65, "Voronoi_volume_A3": 11.8, "Bader_charge_e": -1.33}, "levels": {"r²SCAN": {"highest_filled": {"eV": 0.52, "share_near_the_defect": 0.86}, "lowest_empty": {"eV": 4.62, "share_near_the_defect": 0.03}}, "HSE06": {"highest_filled": {"eV": 0.53, "share_near_the_defect": 0.87}, "lowest_empty": {"eV": 5.72, "share_near_the_defect": 0.03}}}, "top_over_its_two_ends_eV": {"r²SCAN": [0.23, 0.23]}, "top_over_the_lowest_form_eV": {"r²SCAN": 0.23}}], "lowest_route_in_any_direction": {"hops_in_a_repeat": 2, "repeat_A": 5.29, "highest_hop": 1, "migration_barrier_eV": {"r²SCAN": 0.23, "HSE06": 0.24, "DD-PBE0": 0.24, "PBEsol": 0.22}}}], "at_the_boundary": [{"defect": "the O interstitial", "searched": {"PET-MAD": {"starts": 217, "forms": 56, "paths": 169}, "r²SCAN": {"forms": 13, "paths": 11, "further_tops_looked_at": 17}}, "forms": [{"form": "A", "O_atom_farthest_off_a_site": {"height_A": 1.05, "neighbours_A": {"Hf": [2.02, 2.06, 2.24], "O": [2.35, 2.4, 2.52, 2.53]}, "next_atom_beyond_those_A": 2.74, "Voronoi_volume_A3": 11.5, "from_the_nearest_O_site_A": 1.56, "Bader_charge_e": -1.3}, "host_atoms_well_off_their_sites": 2, "levels": {"r²SCAN": {"highest_filled": {"eV": 0.92, "share_near_the_defect": 0.82}, "lowest_empty": {"eV": 4.6, "share_near_the_defect": 0.0}}, "HSE06": {"highest_filled": {"eV": 0.99, "share_near_the_defect": 0.83}, "lowest_empty": {"eV": 5.71, "share_near_the_defect": 0.0}}}, "over_the_lowest_form_eV": {"r²SCAN": 0.0}}, {"form": "B", "O_atom_farthest_off_a_site": {"height_A": 1.01, "neighbours_A": {"Hf": [2.02, 2.04]}, "next_atom_beyond_those_A": 2.33, "Voronoi_volume_A3": 11.6, "from_the_nearest_O_site_A": 1.62, "Bader_charge_e": -1.3}, "host_atoms_well_off_their_sites": 1, "levels": {"r²SCAN": {"highest_filled": {"eV": 0.82, "share_near_the_defect": 0.81}, "lowest_empty": {"eV": 4.6, "share_near_the_defect": 0.0}}, "HSE06": {"highest_filled": {"eV": 0.89, "share_near_the_defect": 0.82}, "lowest_empty": {"eV": 5.71, "share_near_the_defect": 0.0}}}, "over_the_lowest_form_eV": {"r²SCAN": 0.04}}, {"form": "C", "O_atom_farthest_off_a_site": {"height_A": 2.28, "neighbours_A": {"Hf": [2.02, 2.06, 2.23], "O": [2.35, 2.4, 2.52, 2.53]}, "next_atom_beyond_those_A": 2.75, "Voronoi_volume_A3": 11.5, "from_the_nearest_O_site_A": 1.33, "Bader_charge_e": -1.3}, "host_atoms_well_off_their_sites": 4, "levels": {"r²SCAN": {"highest_filled": {"eV": 0.92, "share_near_the_defect": 0.83}, "lowest_empty": {"eV": 4.56, "share_near_the_defect": 0.0}}}, "over_the_lowest_form_eV": {"r²SCAN": 0.06}}, {"form": "D", "O_atom_farthest_off_a_site": {"height_A": 4.35, "neighbours_A": {"Hf": [2.02, 2.04]}, "next_atom_beyond_those_A": 2.34, "Voronoi_volume_A3": 11.6, "from_the_nearest_O_site_A": 1.4, "Bader_charge_e": -1.3}, "host_atoms_well_off_their_sites": 2, "levels": {"r²SCAN": {"highest_filled": {"eV": 0.86, "share_near_the_defect": 0.81}, "lowest_empty": {"eV": 4.53, "share_near_the_defect": 0.0}}}, "over_the_lowest_form_eV": {"r²SCAN": 0.1}}, {"form": "E", "O_atom_farthest_off_a_site": {"height_A": 4.33, "neighbours_A": {"Hf": [2.02, 2.04]}, "next_atom_beyond_those_A": 2.36, "Voronoi_volume_A3": 11.6, "from_the_nearest_O_site_A": 1.41, "Bader_charge_e": -1.3}, "host_atoms_well_off_their_sites": 2, "levels": {"r²SCAN": {"highest_filled": {"eV": 0.82, "share_near_the_defect": 0.81}, "lowest_empty": {"eV": 4.53, "share_near_the_defect": 0.0}}}, "over_the_lowest_form_eV": {"r²SCAN": 0.25}}, {"form": "F", "O_atom_farthest_off_a_site": {"height_A": 0.54, "neighbours_A": {"Hf": [2.03, 2.07, 2.16], "O": [2.33, 2.47, 2.5]}, "next_atom_beyond_those_A": 2.62, "Voronoi_volume_A3": 11.9, "from_the_nearest_O_site_A": 1.43, "Bader_charge_e": -1.32}, "host_atoms_well_off_their_sites": 2, "levels": {"r²SCAN": {"highest_filled": {"eV": 1.12, "share_near_the_defect": 0.83}, "lowest_empty": {"eV": 4.55, "share_near_the_defect": 0.0}}}, "over_the_lowest_form_eV": {"r²SCAN": 0.35}}, {"form": "G", "O_atom_farthest_off_a_site": {"height_A": 0.48, "neighbours_A": {"Hf": [2.04, 2.08]}, "next_atom_beyond_those_A": 2.31, "Voronoi_volume_A3": 12.1, "from_the_nearest_O_site_A": 1.47, "Bader_charge_e": -1.33}, "host_atoms_well_off_their_sites": 3, "levels": {"r²SCAN": {"highest_filled": {"eV": 1.12, "share_near_the_defect": 0.85}, "lowest_empty": {"eV": 4.57, "share_near_the_defect": 0.0}}}, "over_the_lowest_form_eV": {"r²SCAN": 0.37}}, {"form": "H", "O_atom_farthest_off_a_site": {"height_A": 2.78, "neighbours_A": {"Hf": [1.99, 2.09, 2.17], "O": [2.38, 2.38, 2.52, 2.53]}, "next_atom_beyond_those_A": 2.67, "Voronoi_volume_A3": 11.7, "from_the_nearest_O_site_A": 1.68, "Bader_charge_e": -1.3}, "host_atoms_well_off_their_sites": 1, "levels": {"r²SCAN": {"highest_filled": {"eV": 1.06, "share_near_the_defect": 0.84}, "lowest_empty": {"eV": 4.55, "share_near_the_defect": 0.0}}}, "over_the_lowest_form_eV": {"r²SCAN": 0.43}}, {"form": "I", "O_atom_farthest_off_a_site": {"height_A": 0.56, "neighbours_A": {"Hf": [1.97, 2.08]}, "next_atom_beyond_those_A": 2.38, "Voronoi_volume_A3": 12.2, "from_the_nearest_O_site_A": 1.36, "Bader_charge_e": -1.31}, "host_atoms_well_off_their_sites": 2, "levels": {"r²SCAN": {"highest_filled": {"eV": 1.17, "share_near_the_defect": 0.81}, "lowest_empty": {"eV": 4.6, "share_near_the_defect": 0.0}}}, "over_the_lowest_form_eV": {"r²SCAN": 0.53}}], "main_hops": [{"hop": 1, "between_forms": ["D", "H"], "atoms_that_move_A": [["O", 0.8]], "O_at_the_top": {"height_A": 2.95, "neighbours_A": {"Hf": [2.0, 2.09, 2.18]}, "next_atom_beyond_those_A": 2.4, "Voronoi_volume_A3": 11.8, "Bader_charge_e": -1.31}, "levels": {"r²SCAN": {"highest_filled": {"eV": 1.07, "share_near_the_defect": 0.82}, "lowest_empty": {"eV": 4.55, "share_near_the_defect": 0.0}}}, "top_over_its_two_ends_eV": {"r²SCAN": [0.36, 0.03]}, "top_over_the_lowest_form_eV": {"r²SCAN": 0.45}}, {"hop": 2, "between_forms": ["F", "B"], "atoms_that_move_A": [["O", 1.98], ["O", 1.22]], "O_at_the_top": {"height_A": 0.06, "neighbours_A": {"Hf": [2.18, 2.3, 2.43, 2.5, 2.6], "O": [2.42, 2.45, 2.46, 2.47, 2.55, 2.65, 2.86, 2.86]}, "next_atom_beyond_those_A": 3.17, "Voronoi_volume_A3": 11.4, "Bader_charge_e": -1.35}, "levels": {"r²SCAN": {"highest_filled": {"eV": 0.61, "share_near_the_defect": 0.84}, "lowest_empty": {"eV": 4.58, "share_near_the_defect": 0.0}}}, "top_over_its_two_ends_eV": {"r²SCAN": [0.21, 0.51]}, "top_over_the_lowest_form_eV": {"r²SCAN": 0.55}}, {"hop": 3, "between_forms": ["H", "A"], "atoms_that_move_A": [["O", 1.02], ["O", 0.99]], "O_at_the_top": {"height_A": 2.72, "neighbours_A": {"Hf": [2.01, 2.1, 2.21], "O": [2.4, 2.4, 2.51]}, "next_atom_beyond_those_A": 2.59, "Voronoi_volume_A3": 11.8, "Bader_charge_e": -1.3}, "levels": {"r²SCAN": {"highest_filled": {"eV": 0.93, "share_near_the_defect": 0.86}, "lowest_empty": {"eV": 4.56, "share_near_the_defect": 0.0}}, "HSE06": {"highest_filled": {"eV": 1.01, "share_near_the_defect": 0.86}, "lowest_empty": {"eV": 5.67, "share_near_the_defect": 0.0}}}, "top_over_its_two_ends_eV": {"r²SCAN": [0.14, 0.57]}, "top_over_the_lowest_form_eV": {"r²SCAN": 0.57}}, {"hop": 4, "between_forms": ["F", "E"], "atoms_that_move_A": [["O", 1.89], ["O", 1.29]], "O_at_the_top": {"height_A": 3.34, "neighbours_A": {"Hf": [2.23, 2.3, 2.34, 2.52, 2.6], "O": [2.44, 2.45, 2.46, 2.47, 2.56, 2.66, 2.83, 2.87]}, "next_atom_beyond_those_A": 3.2, "Voronoi_volume_A3": 11.4, "Bader_charge_e": -1.36}, "levels": {"r²SCAN": {"highest_filled": {"eV": 0.58, "share_near_the_defect": 0.84}, "lowest_empty": {"eV": 4.53, "share_near_the_defect": 0.0}}, "HSE06": {"highest_filled": {"eV": 0.63, "share_near_the_defect": 0.84}, "lowest_empty": {"eV": 5.64, "share_near_the_defect": 0.0}}}, "top_over_its_two_ends_eV": {"r²SCAN": [0.22, 0.31]}, "top_over_the_lowest_form_eV": {"r²SCAN": 0.57}}, {"hop": 5, "between_forms": ["F", "D"], "atoms_that_move_A": [["O", 1.92], ["O", 1.19]], "O_at_the_top": {"height_A": 3.36, "neighbours_A": {"Hf": [2.22, 2.3, 2.36, 2.52, 2.59], "O": [2.43, 2.45, 2.46, 2.47, 2.56, 2.66, 2.84, 2.87]}, "next_atom_beyond_those_A": 3.2, "Voronoi_volume_A3": 11.4, "Bader_charge_e": -1.36}, "levels": {"r²SCAN": {"highest_filled": {"eV": 0.58, "share_near_the_defect": 0.84}, "lowest_empty": {"eV": 4.54, "share_near_the_defect": 0.0}}}, "top_over_its_two_ends_eV": {"r²SCAN": [0.22, 0.47]}, "top_over_the_lowest_form_eV": {"r²SCAN": 0.57}}, {"hop": 6, "between_forms": ["A", "I"], "atoms_that_move_A": [["O", 1.83], ["O", 1.82], ["O", 1.27]], "O_at_the_top": {"height_A": 0.86, "neighbours_A": {"Hf": [2.05, 2.13]}, "next_atom_beyond_those_A": 2.46, "Voronoi_volume_A3": 11.5, "Bader_charge_e": -1.32}, "levels": {"r²SCAN": {"highest_filled": {"eV": 0.82, "share_near_the_defect": 0.95}, "lowest_empty": {"eV": 4.6, "share_near_the_defect": 0.0}}, "HSE06": {"highest_filled": {"eV": 0.9, "share_near_the_defect": 0.95}, "lowest_empty": {"eV": 5.71, "share_near_the_defect": 0.0}}}, "top_over_its_two_ends_eV": {"r²SCAN": [0.72, 0.2]}, "top_over_the_lowest_form_eV": {"r²SCAN": 0.72}}], "lowest_route_along_[010]": {"hops_in_a_repeat": 7, "repeat_A": {"[010]": 5.18, "[-101]": 7.95}, "highest_hop": 6, "migration_barrier_eV": {"r²SCAN": 0.72, "HSE06": 0.75, "DD-PBE0": 0.74, "PBEsol": 0.68}}, "lowest_route_along_[-101]": {"hops_in_a_repeat": 12, "repeat_A": {"[010]": 0.0, "[-101]": 7.95}, "highest_hop": 4, "migration_barrier_eV": {"r²SCAN": 0.57, "HSE06": 0.58, "DD-PBE0": 0.58, "PBEsol": 0.56}}}], "result": {"in the perfect crystal": {"migration_barrier_eV": {"r²SCAN": 0.23, "HSE06": 0.24, "DD-PBE0": 0.24, "PBEsol": 0.22}}, "along [010]": {"migration_barrier_eV": {"r²SCAN": 0.72, "HSE06": 0.75, "DD-PBE0": 0.74, "PBEsol": 0.68}}, "along [-101]": {"migration_barrier_eV": {"r²SCAN": 0.57, "HSE06": 0.58, "DD-PBE0": 0.58, "PBEsol": 0.56}}, "easiest_direction_less_the_perfect_crystal_eV": {"r²SCAN": 0.34, "HSE06": 0.34, "DD-PBE0": 0.34, "PBEsol": 0.34}, "agreement": "The methods agree on the sign. In r²SCAN, HSE06, DD-PBE0 and PBEsol the migration barrier is higher along the boundary. They span 0.00 eV, or 0% of the largest. A charged cell gives no segregation energy, so this doesn't say whether the boundary carries more or less than the crystal. A barrier can be higher only because the defect is bound.", "log10_rates": {"about": "The common logarithm of (kT/h) exp(−E/kT), per second, with that migration barrier as E. The prefactor is assumed, and entropies and correlation are left out, so it may be off by a few powers of ten. It's for a defect that is already there.", "at_400_C": {"easiest direction": {"r²SCAN": 8.9, "HSE06": 8.8, "DD-PBE0": 8.8, "PBEsol": 9.0, "spread": 0.2}, "perfect crystal": {"r²SCAN": 11.4, "HSE06": 11.4, "DD-PBE0": 11.4, "PBEsol": 11.5, "spread": 0.1}}, "at_1000_C": {"easiest direction": {"r²SCAN": 11.2, "HSE06": 11.1, "DD-PBE0": 11.1, "PBEsol": 11.2, "spread": 0.1}, "perfect crystal": {"r²SCAN": 12.5, "HSE06": 12.5, "DD-PBE0": 12.5, "PBEsol": 12.6, "spread": 0.1}}}}, "structures": {"of": "the O interstitial, at the boundary, relaxed in r²SCAN", "cell_A": [[5.1817, 7.9432, 0.0], [-5.1817, 7.9432, 0.0], [0.0, 0.0, 33.8204]], "boundary_at_z_A": 16.91, "symbols": "Hf Hf Hf Hf Hf Hf Hf Hf Hf Hf Hf Hf O O O O O O O O O O O O O O O O O O O O O O O O Hf Hf Hf Hf Hf Hf Hf Hf Hf Hf Hf Hf Hf Hf Hf Hf Hf Hf Hf Hf Hf Hf Hf Hf Hf Hf Hf Hf Hf Hf Hf Hf Hf Hf Hf Hf Hf Hf Hf Hf Hf Hf Hf Hf Hf Hf Hf Hf Hf Hf Hf Hf Hf Hf Hf Hf Hf Hf Hf Hf Hf Hf Hf Hf Hf Hf Hf Hf O O O O O O O O O O O O O O O O O O O O O O O O O O O O O O O O O O O O O O O O O O O O O O O O O O O O O O O O O O O O O O O O O O O O O O O O O O O O O O O O O O O O O O O O O O O O O O O O O O O O O O O O O O O O O O O O O O O O O O O O O O O O O O O O O O O O O O O O O", "lowest_form_A": [[2.46, 0.02, 0.13], [4.99, 5.44, 1.63], [0.19, 2.0, 1.74], [0.19, 5.97, 32.08], [4.99, 1.47, 32.19], [2.46, 3.99, 33.69], [2.46, 7.96, 0.13], [4.99, 13.39, 1.63], [0.19, 9.94, 1.74], [0.19, 13.91, 32.08], [4.99, 9.41, 32.19], [2.46, 11.93, 33.69], [1.34, 6.0, 0.19], [4.13, 1.2, 0.31], [3.58, 6.89, 1.5], [1.24, 3.82, 1.57], [3.8, 3.7, 1.83], [1.56, 0.46, 1.91], [1.56, 4.44, 31.91], [3.8, 7.67, 31.99], [1.24, 7.79, 32.25], [3.58, 2.91, 32.32], [4.13, 5.17, 33.51], [1.34, 2.02, 33.63], [1.34, 13.94, 0.19], [4.13, 9.14, 0.31], [3.58, 14.83, 1.5], [1.24, 11.76, 1.57], [3.8, 11.64, 1.83], [1.56, 8.41, 1.91], [1.56, 12.38, 31.91], [3.8, 15.61, 31.99], [1.24, 15.74, 32.25], [3.58, 10.86, 32.32], [4.13, 13.11, 33.51], [1.34, 9.97, 33.63], [2.81, 7.46, 3.37], [2.38, 4.03, 3.46], [4.96, 1.58, 5.04], [0.21, 6.08, 5.15], [2.81, 3.62, 6.73], [2.37, 0.2, 6.83], [4.96, 5.66, 8.42], [0.21, 2.24, 8.52], [2.82, 7.71, 10.09], [2.37, 4.29, 10.22], [4.96, 1.85, 11.78], [0.19, 6.33, 11.88], [2.8, 3.91, 13.52], [2.41, 0.48, 13.54], [4.92, 6.11, 15.16], [0.05, 2.17, 15.4], [2.82, 7.96, 16.68], [2.69, 3.91, 16.98], [0.23, 6.48, 18.5], [4.99, 1.97, 18.63], [2.39, 4.43, 20.23], [2.8, 7.86, 20.34], [0.23, 2.39, 21.94], [4.97, 5.82, 22.03], [2.37, 0.33, 23.61], [2.82, 3.77, 23.72], [0.22, 6.22, 25.31], [4.96, 1.72, 25.4], [2.37, 4.17, 26.99], [2.81, 7.61, 27.09], [0.22, 2.12, 28.68], [4.96, 5.56, 28.79], [2.38, 0.06, 30.36], [2.81, 3.5, 30.45], [2.81, 15.41, 3.37], [2.38, 11.98, 3.46], [4.96, 9.52, 5.04], [0.21, 14.02, 5.15], [2.81, 11.57, 6.73], [2.37, 8.14, 6.84], [4.96, 13.62, 8.41], [0.22, 10.18, 8.51], [2.81, 15.67, 10.09], [2.38, 12.22, 10.21], [4.97, 9.75, 11.8], [0.24, 14.26, 11.88], [2.83, 11.78, 13.48], [2.32, 8.33, 13.5], [5.06, 13.8, 15.17], [0.23, 10.48, 15.27], [2.75, 15.82, 16.73], [2.69, 11.98, 17.02], [0.2, 14.43, 18.48], [4.9, 9.96, 18.68], [2.37, 12.4, 20.29], [2.79, 15.81, 20.33], [0.22, 10.32, 21.91], [4.97, 13.77, 22.03], [2.37, 8.28, 23.61], [2.82, 11.71, 23.73], [0.22, 14.17, 25.31], [4.96, 9.66, 25.4], [2.37, 12.12, 26.99], [2.81, 15.55, 27.09], [0.22, 10.06, 28.67], [4.96, 13.5, 28.79], [2.38, 8.01, 30.36], [2.81, 11.44, 30.45], [4.18, 1.01, 3.12], [1.27, 5.87, 3.15], [3.93, 5.65, 3.65], [0.96, 2.58, 3.68], [3.53, 3.01, 4.8], [1.32, 7.91, 4.82], [3.84, 7.7, 5.32], [1.69, 4.7, 5.35], [4.28, 5.01, 6.48], [1.26, 2.02, 6.5], [3.92, 1.81, 6.99], [0.88, 6.78, 7.04], [3.47, 7.04, 8.15], [1.33, 4.07, 8.19], [3.84, 3.85, 8.69], [1.72, 0.89, 8.72], [4.3, 1.15, 9.82], [1.26, 6.11, 9.87], [3.93, 5.89, 10.36], [0.85, 2.95, 10.41], [3.44, 3.18, 11.54], [1.34, 0.24, 11.53], [3.85, 0.02, 12.02], [1.74, 5.01, 12.12], [4.37, 5.2, 13.18], [1.24, 2.27, 13.24], [3.93, 2.07, 13.74], [0.73, 7.08, 13.71], [4.69, 8.22, 15.86], [1.44, 4.28, 15.13], [3.99, 4.14, 15.36], [1.84, 1.16, 15.39], [1.03, 6.81, 16.6], [3.9, 1.94, 16.72], [3.88, 5.93, 17.12], [1.0, 2.71, 17.24], [1.62, 5.01, 18.38], [3.93, 0.13, 18.46], [1.37, 0.26, 18.73], [3.59, 3.48, 18.82], [0.98, 2.97, 20.07], [3.94, 6.04, 20.08], [1.28, 6.24, 20.57], [4.2, 1.39, 20.6], [1.66, 0.97, 21.73], [3.86, 4.0, 21.76], [1.34, 4.22, 22.26], [3.51, 7.22, 22.28], [0.9, 6.89, 23.43], [3.92, 1.95, 23.45], [1.26, 2.16, 23.94], [4.28, 5.15, 23.98], [1.71, 4.85, 25.1], [3.85, 7.84, 25.13], [1.33, 0.11, 25.64], [3.49, 3.1, 25.66], [0.89, 2.8, 26.78], [3.92, 5.79, 26.82], [1.26, 6.0, 27.31], [4.28, 1.06, 27.33], [1.69, 0.73, 28.47], [3.84, 3.74, 28.5], [1.32, 3.94, 29.0], [3.53, 6.99, 29.02], [0.96, 6.55, 30.14], [3.93, 1.68, 30.17], [1.27, 1.9, 30.67], [4.18, 4.99, 30.69], [4.18, 8.95, 3.12], [1.27, 13.81, 3.15], [3.93, 13.6, 3.65], [0.96, 10.52, 3.68], [3.53, 10.95, 4.8], [1.31, 15.85, 4.82], [3.84, 15.64, 5.31], [1.69, 12.65, 5.35], [4.28, 12.96, 6.48], [1.26, 9.96, 6.5], [3.92, 9.75, 7.0], [0.87, 14.72, 7.04], [3.48, 14.99, 8.14], [1.33, 12.02, 8.18], [3.85, 11.79, 8.68], [1.73, 8.83, 8.72], [4.31, 9.07, 9.83], [1.26, 14.06, 9.87], [3.92, 13.84, 10.35], [0.85, 10.9, 10.4], [3.48, 11.11, 11.51], [1.33, 8.18, 11.53], [3.85, 7.91, 12.03], [1.76, 12.92, 12.1], [4.3, 13.17, 13.18], [1.24, 10.24, 13.2], [3.87, 9.91, 13.71], [0.92, 14.98, 13.74], [3.57, 15.28, 14.96], [1.46, 12.16, 15.06], [4.0, 11.97, 15.33], [1.7, 9.07, 15.36], [1.23, 14.48, 16.59], [3.62, 10.09, 16.93], [3.92, 13.81, 17.1], [1.0, 10.8, 17.22], [1.59, 12.98, 18.51], [3.91, 8.11, 18.53], [1.35, 8.25, 18.78], [3.64, 11.56, 18.91], [0.99, 10.91, 20.07], [3.93, 14.02, 20.1], [1.28, 14.24, 20.64], [4.19, 9.36, 20.64], [1.65, 8.89, 21.73], [3.87, 11.96, 21.79], [1.33, 12.15, 22.28], [3.52, 15.18, 22.3], [0.89, 14.84, 23.43], [3.92, 9.89, 23.46], [1.26, 10.1, 23.94], [4.28, 13.1, 23.99], [1.71, 12.79, 25.1], [3.85, 15.78, 25.13], [1.33, 8.06, 25.63], [3.49, 11.04, 25.66], [0.89, 10.74, 26.78], [3.92, 13.74, 26.82], [1.26, 13.94, 27.31], [4.28, 9.0, 27.33], [1.69, 8.67, 28.47], [3.84, 11.68, 28.5], [1.32, 11.88, 29.0], [3.53, 14.94, 29.02], [0.96, 14.5, 30.14], [3.93, 9.63, 30.17], [1.27, 9.84, 30.67], [4.18, 12.93, 30.69], [3.08, 6.92, 14.74]], "top_of_the_easiest_route_A": [[2.46, 0.02, 0.13], [4.99, 5.44, 1.63], [0.19, 2.0, 1.74], [0.19, 5.97, 32.08], [4.99, 1.47, 32.19], [2.46, 3.99, 33.69], [2.46, 7.96, 0.13], [4.99, 13.39, 1.63], [0.19, 9.94, 1.74], [0.19, 13.91, 32.08], [4.99, 9.41, 32.19], [2.46, 11.93, 33.69], [1.34, 6.0, 0.19], [4.13, 1.2, 0.31], [3.58, 6.89, 1.5], [1.24, 3.82, 1.57], [3.8, 3.7, 1.83], [1.56, 0.46, 1.91], [1.56, 4.44, 31.91], [3.8, 7.67, 31.99], [1.24, 7.79, 32.25], [3.58, 2.91, 32.32], [4.13, 5.17, 33.51], [1.34, 2.02, 33.63], [1.34, 13.94, 0.19], [4.13, 9.14, 0.31], [3.58, 14.83, 1.5], [1.24, 11.76, 1.57], [3.8, 11.64, 1.83], [1.56, 8.41, 1.91], [1.56, 12.38, 31.91], [3.8, 15.61, 31.99], [1.24, 15.74, 32.25], [3.58, 10.86, 32.32], [4.13, 13.11, 33.51], [1.34, 9.97, 33.63], [2.82, 7.47, 3.37], [2.38, 4.04, 3.46], [4.97, 1.59, 5.03], [0.23, 6.1, 5.13], [2.84, 3.66, 6.72], [2.39, 0.22, 6.83], [4.99, 5.73, 8.4], [0.24, 2.27, 8.49], [2.84, 7.76, 10.12], [2.38, 4.35, 10.15], [5.02, 1.86, 11.77], [0.17, 6.38, 11.92], [2.83, 3.99, 13.34], [2.34, 0.49, 13.54], [4.85, 5.93, 15.29], [0.02, 2.6, 15.24], [2.31, 8.4, 16.97], [2.7, 3.9, 17.07], [0.12, 6.38, 18.55], [4.96, 1.9, 18.71], [2.34, 4.37, 20.3], [2.76, 7.79, 20.4], [0.19, 2.32, 21.99], [4.93, 5.76, 22.08], [2.35, 0.28, 23.66], [2.78, 3.72, 23.76], [0.2, 6.19, 25.34], [4.94, 1.68, 25.44], [2.35, 4.15, 27.02], [2.8, 7.58, 27.12], [0.2, 2.1, 28.69], [4.95, 5.54, 28.8], [2.37, 0.06, 30.38], [2.8, 3.49, 30.46], [2.82, 15.42, 3.37], [2.38, 11.98, 3.45], [4.97, 9.53, 5.03], [0.23, 14.04, 5.13], [2.83, 11.6, 6.71], [2.39, 8.16, 6.84], [5.0, 13.68, 8.39], [0.22, 10.2, 8.52], [2.77, 15.67, 10.12], [2.39, 12.32, 10.09], [4.98, 9.83, 11.76], [0.05, 14.18, 12.2], [2.64, 11.89, 13.27], [2.51, 8.17, 13.69], [4.79, 13.93, 15.23], [0.12, 10.64, 15.07], [2.34, 16.34, 16.9], [2.68, 11.87, 17.09], [0.14, 14.35, 18.57], [4.94, 9.86, 18.75], [2.33, 12.32, 20.32], [2.76, 15.74, 20.39], [0.18, 10.26, 21.98], [4.94, 13.7, 22.08], [2.35, 8.23, 23.66], [2.78, 11.66, 23.76], [0.2, 14.13, 25.34], [4.94, 9.62, 25.44], [2.35, 12.09, 27.02], [2.8, 15.52, 27.11], [0.2, 10.04, 28.69], [4.95, 13.48, 28.8], [2.37, 8.0, 30.38], [2.8, 11.43, 30.46], [4.18, 1.02, 3.12], [1.27, 5.88, 3.14], [3.93, 5.66, 3.64], [0.97, 2.58, 3.67], [3.55, 3.04, 4.79], [1.32, 7.92, 4.8], [3.85, 7.72, 5.31], [1.69, 4.7, 5.34], [4.28, 5.07, 6.47], [1.28, 2.04, 6.49], [3.94, 1.85, 6.99], [0.93, 6.77, 7.01], [3.53, 7.12, 8.17], [1.34, 4.1, 8.15], [3.86, 3.91, 8.68], [1.7, 0.88, 8.71], [4.24, 1.25, 9.86], [1.33, 6.14, 9.82], [3.98, 5.97, 10.42], [0.97, 2.91, 10.35], [3.63, 3.44, 11.54], [1.27, 0.16, 11.62], [3.83, 0.07, 12.05], [1.56, 4.93, 12.04], [5.37, 4.49, 13.57], [1.34, 2.42, 13.1], [3.91, 2.06, 13.67], [0.86, 7.0, 13.85], [3.5, 7.6, 15.44], [1.07, 4.31, 15.37], [3.6, 4.14, 15.25], [1.55, 1.3, 15.24], [0.86, 7.0, 16.68], [4.0, 2.12, 16.73], [4.05, 5.51, 17.27], [1.31, 2.33, 17.4], [1.55, 4.96, 18.42], [3.8, 0.1, 18.43], [1.28, 0.25, 18.93], [3.51, 3.35, 18.95], [0.9, 2.96, 20.13], [3.88, 5.98, 20.13], [1.24, 6.16, 20.64], [4.24, 1.24, 20.66], [1.68, 0.95, 21.78], [3.82, 3.94, 21.81], [1.3, 4.16, 22.32], [3.44, 7.12, 22.35], [0.84, 6.87, 23.45], [3.89, 1.89, 23.49], [1.23, 2.12, 23.98], [4.29, 5.07, 24.03], [1.71, 4.84, 25.12], [3.82, 7.79, 25.17], [1.31, 0.08, 25.66], [3.44, 3.04, 25.7], [0.85, 2.79, 26.79], [3.91, 5.75, 26.85], [1.25, 5.98, 27.33], [4.28, 1.01, 27.36], [1.69, 0.73, 28.48], [3.83, 3.71, 28.52], [1.31, 3.93, 29.01], [3.51, 6.96, 29.04], [0.94, 6.55, 30.14], [3.92, 1.67, 30.18], [1.26, 1.9, 30.67], [4.18, 4.97, 30.7], [4.18, 8.97, 3.12], [1.27, 13.82, 3.14], [3.93, 13.61, 3.64], [0.97, 10.52, 3.67], [3.55, 10.98, 4.78], [1.32, 15.87, 4.8], [3.86, 15.67, 5.31], [1.69, 12.64, 5.33], [4.27, 13.01, 6.47], [1.28, 9.97, 6.49], [3.94, 9.78, 6.98], [0.91, 14.73, 6.99], [3.56, 15.1, 8.14], [1.33, 12.01, 8.14], [3.88, 11.86, 8.65], [1.69, 8.82, 8.72], [4.26, 9.21, 9.82], [1.38, 14.11, 9.64], [3.98, 13.92, 10.33], [0.94, 10.91, 10.39], [3.53, 11.3, 11.52], [1.3, 8.13, 11.55], [3.86, 8.08, 12.01], [1.83, 13.17, 11.89], [4.13, 13.41, 13.26], [1.36, 10.2, 13.13], [3.98, 10.0, 13.7], [0.85, 14.98, 13.91], [3.38, 15.45, 15.23], [1.06, 12.26, 15.85], [3.56, 12.08, 15.18], [1.57, 9.23, 15.27], [0.88, 14.96, 16.7], [3.96, 10.09, 16.81], [4.07, 13.43, 17.21], [1.39, 10.22, 17.53], [1.6, 12.96, 18.48], [3.8, 8.07, 18.48], [1.26, 8.13, 18.96], [3.54, 11.32, 19.01], [0.86, 10.93, 20.13], [3.88, 13.94, 20.13], [1.23, 14.15, 20.66], [4.25, 9.18, 20.68], [1.67, 8.89, 21.78], [3.82, 11.89, 21.82], [1.3, 12.1, 22.32], [3.44, 15.06, 22.35], [0.83, 14.82, 23.45], [3.89, 9.83, 23.5], [1.23, 10.06, 23.98], [4.29, 13.02, 24.03], [1.71, 12.78, 25.12], [3.83, 15.73, 25.17], [1.31, 8.02, 25.66], [3.44, 10.98, 25.7], [0.85, 10.74, 26.79], [3.91, 13.7, 26.85], [1.25, 13.92, 27.33], [4.28, 8.96, 27.36], [1.69, 8.67, 28.48], [3.83, 11.66, 28.52], [1.31, 11.87, 29.01], [3.51, 14.9, 29.04], [0.94, 14.5, 30.14], [3.92, 9.61, 30.18], [1.26, 9.84, 30.67], [4.18, 12.92, 30.7], [3.51, 6.05, 13.43]]}, "run_times": ["search for forms and paths on the learned potential PET-MAD (241 atoms): 6,843 s on 16 vCPUs (AMD EPYC).", "r²SCAN relaxations of forms, paths and saddles in the DFT code, 116 runs (241 atoms): 100 to 4,130 s each on 16 vCPUs (AMD EPYC, AMD EPYC 9755, Intel Xeon, Intel Xeon Platinum 8259CL).", "search for forms and paths on the learned potential PET-MAD, 10 runs (241 atoms): 3 to 6,383 s each on 8 vCPUs (AMD EPYC, Intel Xeon).", "r²SCAN single point, with a search for lower electronic states, in the DFT code, 19 runs (240 to 241 atoms): 27 to 32 s each on one H100.", "HSE06 stresses of the perfect crystal, for its lattice, in the DFT code (12 atoms): 42 s on 16 vCPUs (AMD EPYC).", "HSE06 single point, with a search for lower electronic states, in the DFT code, 8 runs (240 to 241 atoms): 79 to 92 s each on one H100.", "r²SCAN electronic permittivity of the perfect crystal (12 atoms): 29 s on 16 vCPUs (AMD EPYC).", "DD-PBE0 stresses of the perfect crystal, for its lattice, in the DFT code (12 atoms): 34 s on 16 vCPUs (AMD EPYC).", "DD-PBE0 single point, with a search for lower electronic states, in the DFT code, 7 runs (241 atoms): 90 to 108 s each on one H100.", "PBEsol stresses of the perfect crystal, for its lattice, in the DFT code (12 atoms): 10 s on 16 vCPUs (AMD EPYC).", "PBEsol single point, with a search for lower electronic states, in the DFT code, 8 runs (240 to 241 atoms): 16 to 22 s each on one H100.", "DD-PBE0 single point, with a search for lower electronic states, in the DFT code, 2 runs (240 atoms): 86 to 99 s each on one H200.", "r²SCAN band edges of the perfect crystal (12 atoms): 5 s on 16 vCPUs (AMD EPYC).", "HSE06 band edges of the perfect crystal (12 atoms): 14 s on 16 vCPUs (AMD EPYC).", "DD-PBE0 band edges of the perfect crystal (12 atoms): 16 s on 16 vCPUs (AMD EPYC).", "PBEsol band edges of the perfect crystal (12 atoms): 4 s on 16 vCPUs (AMD EPYC).", "HSE06 single point, with a search for lower electronic states, in the DFT code (240 atoms): 86 s on one H200.", "PBEsol single point, with a search for lower electronic states, in the DFT code (240 atoms): 21 s on one H200."]}